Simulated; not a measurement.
{"series": "Ordered monolayers: R–COOH → RCOO* + ½ H₂; bare Ag(111); 3.47 molecules per nm²", "what_changes": "the tail", "about": "These values are gathered from the members' own records, and the series may have further members that aren't given here. A pair of members is compared in the methods that have both. The methods disagree on it if two put it in opposite orders, each by more than any stated margin, and it's otherwise too close to tell if one is within that margin. Signs are counted likewise. A percentage is null where the mean size is within the margin. Agreement between methods doesn't show that they're right.", "quantities": [{"quantity": "the energy of the equation, per molecule, in eV", "methods_and_checks": ["Plane-wave PAW DFT in VASP 6.6.1, at 0 K with no vibrations. rev-vdW-DF2 relaxed the structures, and r²SCAN+rVV10, optB88-vdW and BEEF-vdW are single points on those. These calculations missed our marks against measured monolayers, as their changes of work function are off by 69 to 87%, mostly too negative, and their energies are unchecked. A second, harder search of 55 random layers found a packing over 0.1 eV lower for 3 of them, by up to 0.3 eV (16%). It moved their changes of work function, which depend strongly on the packing, by about 0.14 eV (12%) on average, and by up to 1.6 eV."], "members": [{"member": "R = 1H,1H,2H,2H-perfluorohexyl", "rev-vdW-DF2": -0.65, "r²SCAN+rVV10": -0.98, "optB88-vdW": -1.05, "BEEF-vdW": -0.59}, {"member": "R = pentafluorophenyl", "rev-vdW-DF2": -0.71, "r²SCAN+rVV10": -1.03, "optB88-vdW": -1.02, "BEEF-vdW": -0.54}, {"member": "R = phenyl", "rev-vdW-DF2": -0.48, "r²SCAN+rVV10": -0.72, "optB88-vdW": -0.69, "BEEF-vdW": -0.31}, {"member": "R = benzyl", "rev-vdW-DF2": -0.71, "r²SCAN+rVV10": -0.97, "optB88-vdW": -0.98, "BEEF-vdW": -0.41}, {"member": "R = 1H,1H,2H,2H-perfluorodecyl", "rev-vdW-DF2": -0.91, "r²SCAN+rVV10": -1.33, "optB88-vdW": -1.55, "BEEF-vdW": -1.0}, {"member": "R = 12,12,12-trifluorododecyl", "rev-vdW-DF2": -1.21, "r²SCAN+rVV10": -1.43, "optB88-vdW": -1.74, "BEEF-vdW": -0.91}, {"member": "R = biphenyl-4-yl", "rev-vdW-DF2": -0.83, "r²SCAN+rVV10": -1.12, "optB88-vdW": -1.21, "BEEF-vdW": -0.47}], "agreement": {"margin": 0.1, "all methods": {"on_each_member's_sign": {"agree": 7, "disagree": 0}, "on_each_pair's_order": {"agree": 12, "disagree": 1, "too_close_to_tell": 8}}, "r²SCAN+rVV10 against rev-vdW-DF2": {"on_each_member's_sign": {"agree": 7, "disagree": 0}, "on_each_pair's_order": {"agree": 15, "disagree": 0, "too_close_to_tell": 6}, "mean_difference": -0.297, "mean_absolute_difference_as_percent_of_the_mean_size": 37.8, "mean_absolute_difference_in_changes_between_members_as_percent_of_their_mean_size": 29.7}, "optB88-vdW against rev-vdW-DF2": {"on_each_member's_sign": {"agree": 7, "disagree": 0}, "on_each_pair's_order": {"agree": 17, "disagree": 0, "too_close_to_tell": 4}, "mean_difference": -0.391, "mean_absolute_difference_as_percent_of_the_mean_size": 49.8, "mean_absolute_difference_in_changes_between_members_as_percent_of_their_mean_size": 67.1}, "BEEF-vdW against rev-vdW-DF2": {"on_each_member's_sign": {"agree": 7, "disagree": 0}, "on_each_pair's_order": {"agree": 12, "disagree": 1, "too_close_to_tell": 8}, "mean_difference": 0.181, "mean_absolute_difference_as_percent_of_the_mean_size": 26.4, "mean_absolute_difference_in_changes_between_members_as_percent_of_their_mean_size": 69.3}}}, {"quantity": "the change of work function, in eV", "methods_and_checks": ["Plane-wave PAW DFT in VASP 6.6.1, at 0 K with no vibrations. rev-vdW-DF2 relaxed the structures, and r²SCAN+rVV10, optB88-vdW and BEEF-vdW are single points on those. These calculations missed our marks against measured monolayers, as their changes of work function are off by 69 to 87%, mostly too negative, and their energies are unchecked. A second, harder search of 55 random layers found a packing over 0.1 eV lower for 3 of them, by up to 0.3 eV (16%). It moved their changes of work function, which depend strongly on the packing, by about 0.14 eV (12%) on average, and by up to 1.6 eV."], "members": [{"member": "R = 1H,1H,2H,2H-perfluorohexyl", "rev-vdW-DF2": 1.4, "r²SCAN+rVV10": 1.47, "optB88-vdW": 1.45, "BEEF-vdW": 1.62}, {"member": "R = pentafluorophenyl", "rev-vdW-DF2": 1.09, "r²SCAN+rVV10": 1.12, "optB88-vdW": 1.16, "BEEF-vdW": 1.31}, {"member": "R = phenyl", "rev-vdW-DF2": -0.61, "r²SCAN+rVV10": -0.56, "optB88-vdW": -0.58, "BEEF-vdW": -0.41}, {"member": "R = benzyl", "rev-vdW-DF2": -0.26, "r²SCAN+rVV10": -0.21, "optB88-vdW": -0.2, "BEEF-vdW": -0.06}, {"member": "R = 1H,1H,2H,2H-perfluorodecyl", "rev-vdW-DF2": 1.5, "r²SCAN+rVV10": 1.56, "optB88-vdW": 1.54, "BEEF-vdW": 1.72}, {"member": "R = 12,12,12-trifluorododecyl", "rev-vdW-DF2": 0.44, "r²SCAN+rVV10": 0.5, "optB88-vdW": 0.48, "BEEF-vdW": 0.63}, {"member": "R = biphenyl-4-yl", "rev-vdW-DF2": -0.36, "r²SCAN+rVV10": -0.33, "optB88-vdW": -0.34, "BEEF-vdW": -0.18}], "agreement": {"margin": 0.3, "all methods": {"on_each_member's_sign": {"agree": 5, "disagree": 0, "too_close_to_tell": 2}, "on_each_pair's_order": {"agree": 17, "disagree": 0, "too_close_to_tell": 4}}, "r²SCAN+rVV10 against rev-vdW-DF2": {"on_each_member's_sign": {"agree": 6, "disagree": 0, "too_close_to_tell": 1}, "on_each_pair's_order": {"agree": 18, "disagree": 0, "too_close_to_tell": 3}, "mean_difference": 0.05, "mean_absolute_difference_as_percent_of_the_mean_size": 6.2, "mean_absolute_difference_in_changes_between_members_as_percent_of_their_mean_size": 1.7}, "optB88-vdW against rev-vdW-DF2": {"on_each_member's_sign": {"agree": 6, "disagree": 0, "too_close_to_tell": 1}, "on_each_pair's_order": {"agree": 17, "disagree": 0, "too_close_to_tell": 4}, "mean_difference": 0.0443, "mean_absolute_difference_as_percent_of_the_mean_size": 5.5, "mean_absolute_difference_in_changes_between_members_as_percent_of_their_mean_size": 2.0}, "BEEF-vdW against rev-vdW-DF2": {"on_each_member's_sign": {"agree": 5, "disagree": 0, "too_close_to_tell": 2}, "on_each_pair's_order": {"agree": 18, "disagree": 0, "too_close_to_tell": 3}, "mean_difference": 0.204, "mean_absolute_difference_as_percent_of_the_mean_size": 25.3, "mean_absolute_difference_in_changes_between_members_as_percent_of_their_mean_size": 1.8}}}]}